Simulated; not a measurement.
{"material": "P6₃/mmc Ta₄AlC₃(0001) on Pna2₁ CdP₂(100)", "family": "metals on semiconductors and insulators", "design": {"substrate": "CdP2", "film": "Ta4AlC3", "fit": 1}, "method": "One abrupt interface between two stoichiometric slabs in vacuum, at 0 K, with the film strained to the substrate. Indices are on the axes of each space group's standard setting. Each crystal was relaxed beforehand in r²SCAN+rVV10 in VASP. The learned potential PET-MAD ranked its faces and endings, and with D3 chose the arrangement, and but for magnetic metals and some other magnets set the film's thinning and inner displacements and each slab's far face, which DFT holds as they are. r²SCAN+rVV10 in our DFT code (PAW, 480 eV, dipole correction) relaxed up to 6 Å on each side of the interface, and the same atoms of each slab alone, for up to three pairs of endings. The values are those of the pair with the highest work of separation less the cost of its two cuts, which is the potential's less what the bare slabs gain in DFT. Band edges are those of the unstrained bulk crystals in HSE06, plus any spin–orbit shift from r²SCAN in VASP, lined up by the atoms' potentials in each slab's middle, and followed to the interface along any field there.", "check_against_measurements": {"summary": "The barriers were compared with published measurements on 249 pairs, whatever face was measured and with a pair's two barriers related by its measured gap, and were 0.45 eV off for electrons and 0.53 for holes (root mean square), with the largest misses on wide gaps. Their differences between two substrates under one metal beat predicting none, though for electrons only narrowly without the gaps of over 5 eV, but those between two metals on one substrate didn't: they were 0.44 eV off against 0.38, though 70% of those measured at 0.2 eV or more had the right sign. The works were compared with those of 62 pairs, mostly from liquid drops on ceramics or glass and then raised by 28% (the median by which the solid metals' calculated surface energies exceed their liquids' measured surface tensions), and were 0.76 J/m² too high on average, most of all on nitrides, SiC and diamond, and their differences were worse than predicting none (1.04 against 0.54 J/m²). The dipole is unchecked. Where two metals' barriers were calculated to differ by 0.65 eV or more, the measured difference was typically a third of that, so a ranking of metals is the calculation's, and may not hold in real contacts. The 25 electron barriers that were calculated at 0.6 eV or less, with 1.5 eV or more for holes, were 0.5 eV too low on average. About a fifth of the library was added after this comparison: most of its magnets, ordered alloys and semimetals, every crystal of over 24 atoms, and those with Pr, Nd or a noble gas. Eleven electron barriers with those metals, seven of them Cr's, were then 0.77 eV off, or 0.43 without Cr on BN, which was 2.2 eV too low. Three more were stopped unfinished.", "properties": {"electron barrier": {"bar": "missed, with an error in a change of substrate of 0.63 eV, against a bar of 0.40 and 1.31 for predicting no change", "least_change_taken_as_resolved": "0.65 eV"}, "hole barrier": {"bar": "missed, with an error in a change of substrate of 0.80 eV, against a bar of 0.40 and 1.71 for predicting no change", "least_change_taken_as_resolved": "0.8 eV"}}, "failed": {"a barrier's change between two metals on one substrate": "an error of 0.44 eV, against a bar of 0.40 and 0.38 for predicting no change", "work of separation": "an error in a change of 1.04 J/m², against a bar of 0.45 and 0.54 for predicting no change"}}, "known_limit": "Against measurements of liquid metals on crystals with a gap, this method's works of separation did worse than predicting no change. They are those of ideal, clean faces, and can be many times the measured ones, above all on diamond, SiC and nitrides.", "warnings": ["Nothing tests how far the two crystals would react in time, or whether this interface could be grown. Other faces, endings or oxygen contents can give very different values."], "substrate": {"formula": "CdP2", "space_group": "Pna2_1", "lattice_lengths_A": [9.919, 5.402, 5.17], "face": "(100)", "cells_in_the_ending": 1, "outer_planes_before_relaxing": "Cd, P at 0.3 Å, P₂ at 1.5 Å, P at 2.7 Å", "on_the_relaxed_bare_face": "each element's outermost atom lies at a depth of 0.0 Å for P and 0.3 Å for Cd", "hse06_gap_eV": 2.12, "r2scan_rvv10_gap_without_spin_orbit_coupling_eV": 1.6, "spin_orbit_coupling_included": true, "bare_ionisation_energy_eV": 5.06, "bare_electron_affinity_eV": 2.94}, "film": {"formula": "Ta4AlC3", "space_group": "P6_3/mmc", "lattice_lengths_A": [3.118, 3.118, 24.13], "face": "(0001)", "cells_in_the_ending": 1, "outer_planes_before_relaxing": "Ta, C at 1.2 Å, Ta at 2.5 Å", "on_the_relaxed_bare_face": "each element's outermost atom lies at a depth of 0.0 Å for Ta, 1.2 Å for C and 9.8 Å for Al", "note": "The lattice lengths are the unstrained crystal's, and the bare levels the strained film's.", "bare_work_function_eV": 4.9}, "fit": "10 cells of Ta₄AlC₃(0001) on 3 of CdP₂(100), with [1-100] along [010], in 83.8 Å² and 152 atoms; the film is strained by +0.0% and −0.5% in the plane and +0.4% along its normal", "values": {"electron_barrier_eV": 0.84, "hole_barrier_eV": 1.28, "work_of_separation_J_per_m2": 2.29, "shortest_distance_across_A": 2.51, "interface_dipole_eV": 1.11}, "standard_errors": {}, "definitions": {"electron_barrier_eV": "The substrate's conduction edge less the Fermi level.", "hole_barrier_eV": "The Fermi level less the substrate's valence edge.", "work_of_separation_J_per_m2": "The energy to part the interface into two relaxed slabs, with the film still strained.", "shortest_distance_across_A": "The shortest distance between an atom of the substrate and one of the film.", "interface_dipole_eV": "How far joining raises the film's levels against the substrate's, from where a common vacuum level puts them."}, "search": ["the learned potential PET-MAD, with D3's dispersion, relaxed 32 placings of 2 pairs of endings, and has a work of separation of 2.53 J/m² for this one", "CdP₂ ends, before relaxing and in one cell of its face, in Cd, P at 0.3 Å, P₂ at 1.5 Å, P at 2.7 Å", "Ta₄AlC₃ ends, before relaxing and in one cell of its face, in Ta, C at 1.2 Å, Ta at 2.5 Å"], "other_endings": ["in the same DFT with Ta₄AlC₃ ending in Al, Ta at 2.2 Å, which ranks 0.84 J/m² behind: electron barrier 0.88 eV, hole barrier 1.24 eV, dipole +0.63 eV and work of separation 1.45 J/m², with a bare work function of 4.45 eV for Ta₄AlC₃ and Al–P nearest across (its joined cell's furthest atom, of Cd, moved 0.33 Å)"], "bonding": "shortest distance across 2.51 Å (Ta–P, the film's atom first); contacts within 1.17 times their covalent radii and 0.7 Å of both atoms' shortest: Ta–P 10.7 per nm² at 2.51–3.04 Å, Ta–Cd 9.5 per nm² at 2.77–3.07 Å", "structure": {"cell_A": [[0.0, 5.402, 0.0], [-15.51, 0.0, 0.0], [0.0, 0.0, 43.2]], "symbols": "Cd P P P P Cd Cd P P P P Cd Cd P P P P Cd Cd P P P P Cd Cd P P P P Cd Cd P P P P Cd Cd P P P P Cd Cd P P P P Cd Cd P P P P Cd Cd P P P P Cd Cd P P P P Cd Cd P P P P Cd Al Ta C Ta C Ta C Ta Al Ta C Ta C Ta C Ta Al Ta C Ta C Ta C Ta Al Ta C Ta C Ta C Ta Al Ta C Ta C Ta C Ta Al Ta C Ta C Ta C Ta Al Ta C Ta C Ta C Ta Al Ta C Ta C Ta C Ta Al Ta C Ta C Ta C Ta Al Ta C Ta C Ta C Ta", "substrate_atoms": 72, "positions_from_the_learned_potential_A": [[-7.55, 0.64, 7.22], [-5.82, 2.5, 6.94], [-6.93, 3.84, 8.23], [-9.63, 1.5, 8.38], [-8.55, 3.02, 9.49], [-10.33, 4.85, 9.83], [-7.75, 2.16, 11.72], [-5.96, 0.32, 12.06], [-6.98, 4.18, 13.18], [-9.57, 1.23, 13.3], [-8.55, 5.08, 14.43], [-10.34, 3.24, 14.76], [-7.75, 0.54, 16.68], [-5.96, 2.38, 17.01], [-6.98, 3.93, 18.14], [-9.57, 1.48, 18.26], [-8.55, 3.02, 19.39], [-10.34, 4.86, 19.72], [-8.07, 2.28, 21.7], [-6.19, 0.54, 21.6], [-7.1, 4.43, 22.78], [-9.53, 1.2, 23.56], [-7.72, 0.24, 24.54], [-9.7, 3.55, 24.23], [-2.38, 0.64, 7.22], [-0.65, 2.5, 6.94], [-1.76, 3.84, 8.23], [-4.46, 1.5, 8.38], [-3.38, 3.02, 9.49], [-5.16, 4.85, 9.83], [-2.58, 2.16, 11.72], [-0.79, 0.32, 12.06], [-1.81, 4.18, 13.18], [-4.4, 1.23, 13.3], [-3.38, 5.08, 14.43], [-5.17, 3.24, 14.76], [-2.58, 0.54, 16.68], [-0.79, 2.38, 17.01], [-1.81, 3.93, 18.14], [-4.4, 1.48, 18.26], [-3.38, 3.02, 19.39], [-5.17, 4.86, 19.72], [-2.55, 2.23, 21.65], [-0.96, 0.21, 22.03], [-2.15, 4.26, 23.36], [-4.56, 1.23, 22.83], [-3.82, 5.34, 24.47], [-5.67, 2.96, 24.16], [-12.72, 0.64, 7.22], [-10.99, 2.5, 6.94], [-12.1, 3.84, 8.23], [-14.8, 1.5, 8.38], [-13.72, 3.02, 9.49], [-15.5, 4.85, 9.83], [-12.92, 2.16, 11.72], [-11.13, 0.32, 12.06], [-12.15, 4.18, 13.18], [-14.74, 1.23, 13.3], [-13.72, 5.08, 14.43], [-15.51, 3.24, 14.76], [-12.92, 0.54, 16.68], [-11.13, 2.38, 17.01], [-12.15, 3.93, 18.14], [-14.74, 1.48, 18.26], [-13.72, 3.02, 19.39], [-15.51, 4.86, 19.72], [-12.79, 2.2, 21.7], [-11.01, 0.28, 22.14], [-12.08, 4.21, 23.42], [-14.81, 1.18, 23.08], [-13.56, 0.06, 24.53], [-0.05, 3.2, 24.29], [-12.72, 5.07, 36.26], [-11.17, 4.17, 34.07], [-11.17, 0.56, 32.87], [-12.72, 5.06, 31.58], [-11.16, 4.16, 30.25], [-11.14, 0.58, 28.91], [-12.72, 5.09, 27.72], [-11.26, 4.17, 26.47], [-0.31, 5.07, 36.26], [-14.27, 4.17, 34.07], [-14.27, 0.56, 32.87], [-0.31, 5.06, 31.58], [-14.27, 4.14, 30.27], [-14.28, 0.54, 28.98], [-0.34, 5.04, 27.66], [-14.26, 4.17, 26.55], [-14.27, 2.36, 36.26], [-12.72, 1.47, 34.07], [-12.72, 3.27, 32.87], [-14.27, 2.36, 31.58], [-12.71, 1.45, 30.27], [-12.71, 3.25, 28.94], [-14.27, 2.32, 27.69], [-12.75, 1.43, 26.47], [-3.41, 5.07, 36.26], [-1.86, 4.17, 34.07], [-1.86, 0.56, 32.87], [-3.41, 5.06, 31.58], [-1.86, 4.17, 30.26], [-1.86, 0.57, 28.93], [-3.37, 5.08, 27.67], [-1.87, 4.17, 26.37], [-1.86, 2.36, 36.26], [-0.31, 1.47, 34.07], [-0.31, 3.27, 32.87], [-1.86, 2.36, 31.58], [-0.32, 1.46, 30.28], [-0.33, 3.26, 28.94], [-1.85, 2.37, 27.6], [-0.28, 1.42, 26.5], [-6.51, 5.07, 36.26], [-4.97, 4.17, 34.07], [-4.96, 0.56, 32.87], [-6.51, 5.06, 31.58], [-4.96, 4.15, 30.25], [-4.96, 0.57, 28.93], [-6.51, 5.05, 27.68], [-4.92, 4.2, 26.5], [-4.96, 2.36, 36.26], [-3.41, 1.47, 34.07], [-3.41, 3.27, 32.87], [-4.96, 2.36, 31.58], [-3.41, 1.47, 30.26], [-3.39, 3.27, 28.91], [-4.95, 2.35, 27.64], [-3.41, 1.44, 26.44], [-9.62, 5.07, 36.26], [-8.07, 4.17, 34.07], [-8.07, 0.56, 32.87], [-9.62, 5.06, 31.58], [-8.07, 4.15, 30.26], [-8.09, 0.54, 28.93], [-9.64, 5.05, 27.61], [-8.06, 4.17, 26.5], [-8.06, 2.36, 36.26], [-6.52, 1.47, 34.07], [-6.52, 3.27, 32.87], [-8.07, 2.36, 31.58], [-6.52, 1.45, 30.26], [-6.52, 3.23, 28.91], [-8.09, 2.3, 27.61], [-6.54, 1.4, 26.45], [-11.17, 2.36, 36.26], [-9.62, 1.47, 34.07], [-9.62, 3.27, 32.87], [-11.17, 2.36, 31.58], [-9.61, 1.46, 30.27], [-9.62, 3.24, 28.9], [-11.16, 2.36, 27.6], [-9.63, 1.43, 26.35]], "relaxed_positions_A": [[-7.55, 0.64, 7.22], [-5.82, 2.5, 6.94], [-6.93, 3.84, 8.23], [-9.63, 1.5, 8.38], [-8.55, 3.02, 9.49], [-10.33, 4.85, 9.83], [-7.75, 2.16, 11.72], [-5.96, 0.32, 12.06], [-6.98, 4.18, 13.18], [-9.57, 1.23, 13.3], [-8.55, 5.08, 14.43], [-10.34, 3.24, 14.76], [-7.75, 0.54, 16.68], [-5.96, 2.38, 17.01], [-6.98, 3.93, 18.14], [-9.57, 1.48, 18.26], [-8.55, 3.02, 19.39], [-10.34, 4.86, 19.72], [-8.05, 2.29, 21.74], [-6.16, 0.52, 21.64], [-7.05, 4.41, 22.84], [-9.51, 1.2, 23.59], [-7.73, 0.18, 24.57], [-9.74, 3.57, 24.3], [-2.38, 0.64, 7.22], [-0.65, 2.5, 6.94], [-1.76, 3.84, 8.23], [-4.46, 1.5, 8.38], [-3.38, 3.02, 9.49], [-5.16, 4.85, 9.83], [-2.58, 2.16, 11.72], [-0.79, 0.32, 12.06], [-1.81, 4.18, 13.18], [-4.4, 1.23, 13.3], [-3.38, 5.08, 14.43], [-5.17, 3.24, 14.76], [-2.58, 0.54, 16.68], [-0.79, 2.38, 17.01], [-1.81, 3.93, 18.14], [-4.4, 1.48, 18.26], [-3.38, 3.02, 19.39], [-5.17, 4.86, 19.72], [-2.51, 2.18, 21.62], [-0.91, 0.21, 22.04], [-2.15, 4.24, 23.27], [-4.49, 1.18, 22.85], [-3.77, 5.31, 24.52], [-5.57, 2.9, 24.21], [-12.72, 0.64, 7.22], [-10.99, 2.5, 6.94], [-12.1, 3.84, 8.23], [-14.8, 1.5, 8.38], [-13.72, 3.02, 9.49], [-15.5, 4.85, 9.83], [-12.92, 2.16, 11.72], [-11.13, 0.32, 12.06], [-12.15, 4.18, 13.18], [-14.74, 1.23, 13.3], [-13.72, 5.08, 14.43], [-15.51, 3.24, 14.76], [-12.92, 0.54, 16.68], [-11.13, 2.38, 17.01], [-12.15, 3.93, 18.14], [-14.74, 1.48, 18.26], [-13.72, 3.02, 19.39], [-15.51, 4.86, 19.72], [-12.89, 2.22, 21.79], [-11.01, 0.34, 22.15], [-12.06, 4.23, 23.36], [-14.83, 1.15, 23.23], [-13.49, 0.0, 24.62], [-0.13, 3.25, 24.35], [-12.74, 5.03, 36.4], [-11.19, 4.14, 34.21], [-11.19, 0.53, 33.01], [-12.74, 5.03, 31.72], [-11.18, 4.13, 30.39], [-11.18, 0.54, 29.05], [-12.74, 5.06, 27.84], [-11.26, 4.13, 26.61], [-0.33, 5.03, 36.4], [-14.29, 4.14, 34.21], [-14.29, 0.53, 33.01], [-0.33, 5.03, 31.72], [-14.29, 4.12, 30.41], [-14.29, 0.52, 29.09], [-0.34, 5.02, 27.79], [-14.28, 4.14, 26.65], [-14.29, 2.33, 36.4], [-12.74, 1.44, 34.21], [-12.74, 3.23, 33.01], [-14.29, 2.33, 31.72], [-12.74, 1.43, 30.4], [-12.74, 3.23, 29.06], [-14.3, 2.29, 27.78], [-12.76, 1.39, 26.6], [-3.43, 5.03, 36.4], [-1.88, 4.14, 34.21], [-1.88, 0.53, 33.01], [-3.43, 5.03, 31.72], [-1.88, 4.13, 30.4], [-1.88, 0.53, 29.05], [-3.41, 5.04, 27.79], [-1.87, 4.11, 26.57], [-1.88, 2.33, 36.4], [-0.33, 1.44, 34.21], [-0.33, 3.23, 33.01], [-1.88, 2.33, 31.72], [-0.34, 1.43, 30.4], [-0.34, 3.22, 29.05], [-1.86, 2.33, 27.75], [-0.31, 1.41, 26.6], [-6.53, 5.03, 36.4], [-4.99, 4.14, 34.21], [-4.98, 0.53, 33.01], [-6.53, 5.03, 31.72], [-4.99, 4.13, 30.39], [-4.99, 0.53, 29.05], [-6.52, 5.03, 27.76], [-4.92, 4.14, 26.59], [-4.98, 2.33, 36.4], [-3.43, 1.44, 34.21], [-3.43, 3.23, 33.01], [-4.98, 2.33, 31.72], [-3.44, 1.43, 30.39], [-3.42, 3.23, 29.04], [-4.98, 2.31, 27.75], [-3.42, 1.39, 26.56], [-9.63, 5.03, 36.4], [-8.09, 4.14, 34.21], [-8.09, 0.53, 33.01], [-9.64, 5.03, 31.72], [-8.08, 4.13, 30.39], [-8.09, 0.52, 29.05], [-9.67, 5.04, 27.74], [-8.1, 4.16, 26.61], [-8.08, 2.33, 36.4], [-6.54, 1.44, 34.21], [-6.54, 3.23, 33.01], [-8.09, 2.33, 31.72], [-6.54, 1.43, 30.38], [-6.54, 3.23, 29.02], [-8.11, 2.29, 27.73], [-6.58, 1.38, 26.55], [-11.19, 2.33, 36.4], [-9.64, 1.44, 34.21], [-9.64, 3.23, 33.01], [-11.19, 2.33, 31.72], [-9.63, 1.43, 30.39], [-9.63, 3.22, 29.03], [-11.18, 2.33, 27.76], [-9.68, 1.43, 26.5]], "largest_force_eV_per_A": 0.071}, "run_times": ["structure search with the learned potential PET-MAD and D3 (152 atoms): 252 s on 16 vCPUs (AMD EPYC).", "r²SCAN+rVV10 potentials and edges of a bulk crystal in our DFT code (12 atoms): 7 s on 16 vCPUs (AMD EPYC).", "HSE06 band edges of a bulk crystal in our DFT code (12 atoms): 13 s on 16 vCPUs (AMD EPYC).", "r²SCAN+rVV10 relaxation of a slab in our DFT code, 5 runs (72 to 152 atoms): 38 to 960 s each on 16 vCPUs (AMD EPYC).", "r²SCAN+rVV10 single point of a slab in our DFT code, 5 runs (72 to 152 atoms): 16 to 268 s each on 16 vCPUs (AMD EPYC, Intel Xeon)."]}